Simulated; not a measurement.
{"formula": "Na4Ca2TiP4", "space_group": "Cc", "property": "band gap", "method": {"name": "HSE06, without phonons or spin–orbit coupling, but for the values that name the coupling", "program": "dft", "known_error": "In our tests on 150 semiconductors to which it gave 1 to 4 eV, HSE06 missed the measured gap by 0.3 eV on average, and was up to about 1 eV too narrow in ionic ones."}, "notes": ["HSE06's band edges were sought on its k-mesh, at points where the ground state's bands lie at or near their edges, and where its own levels pointed to a narrower gap. So a place that symmetry doesn't fix is usually taken from those bands, and is only rough.", "Coordinates of k are in the reciprocal axes of the conventional cell."], "values": {"band_gap_eV": 2.02, "gap_type": "indirect", "valence_top_at": "near k = (0.17, 0.94, 0.33)", "conduction_bottom_at": "Γ", "least_direct_gap_eV": 2.31, "least_direct_gap_at": "near k = (0, 0.19, 0)", "band_gap_with_spin_orbit_eV": 2.02}, "structure": {"cell": {"a": 9.185, "b": 15.921, "c": 7.131, "beta": 91.99}, "sites": [["Na", "4a", 0, 0.0705, 0], ["Na", "4a", 0.0916, 0.2324, 0.6922], ["Na", "4a", 0.0933, 0.4271, 0.5472], ["Na", "4a", 0.3002, 0.3595, 0.0231], ["Ca", "4a", 0.291, 0.0277, 0.6908], ["Ca", "4a", 0.4996, 0.2354, 0.6995], ["Ti", "4a", 0.2988, 0.1667, 0.3041], ["P", "4a", 0.0026, 0.4071, 0.933], ["P", "4a", 0.0849, 0.094, 0.3955], ["P", "4a", 0.2913, 0.306, 0.4122], ["P", "4a", 0.3009, 0.161, 0.9698]], "relaxed_in": "r²SCAN", "starting_structure": "a guess, made by putting other elements into another crystal's structure, and relaxing or resizing it with learned potentials"}, "ground_state": {"method": "r²SCAN", "program": "dft", "energy_above_hull_meV_per_atom": 0, "band_gap_eV": 1.64, "magnetic_order": "none"}, "notes_on_the_results": {"notes": ["Spin–orbit coupling doesn't change the gap in r²SCAN on this structure, and so is taken not to change HSE06's."]}, "run_times": {"this_property": ["HSE06 single point with band energies (22 atoms, 24 k-points, bands at 5 k-points): 51 s on 32 vCPUs (Intel Xeon).", "r²SCAN+SOC single point with band energies (22 atoms, 24 k-points, with a search for the band edges over many further k-points): 81 s on 16 vCPUs (AMD EPYC).", "Together these used 49 vCPU-minutes.", "Of these, the runs added for a study of the band edges with spin–orbit coupling (methods run: r²SCAN+SOC) used 22 vCPU-minutes.", "A calculation may also rest on runs that weren't added for it."]}}